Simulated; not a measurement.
{"series": "Thermal ALD on CsCl-type RuSi(110) with Si2H6", "what_changes": "the metal's precursor", "about": "These values are gathered from the members' own records, and the series may have further members that aren't given here. A pair of members is compared in the methods that have both. The methods disagree on it if two put it in opposite orders, each by more than any stated margin, and it's otherwise too close to tell if one is within that margin. Signs are counted likewise. A percentage is null where the mean size is within the margin. Agreement between methods doesn't show that they're right.", "quantities": [{"quantity": "the lowest temperature at which the film grows, limited or not, in K", "methods_and_checks": ["Our own mean-field simulations of thermal ALD on one face of the film, every 25 °C from 50 to 650 °C, with rate constants from plane-wave DFT: rev-vdW-DF2's structures and vibrations, and each functional's single points. Doses are 10 Pa of the precursor for 2 s and 100 Pa of each co-reactant for 10 s. optB88-vdW is close kin to rev-vdW-DF2, and RPBE has no dispersion, which can give a molecule a false barrier to landing. The model has only the film's own surface and buries free carbon only where a quantity says so, so it can miss the decomposition that ends a real window. It assumes that by-products never return, so that an uphill cycle can run, that a dose of Si or B limits itself, and that just one layer of a compound film can react in a cycle, and mixes freely. It also assumes that H and a co-reactant's own species don't crowd the precursor's, though in DFT's layers they do. Many windows rest on that, so a note gives rev-vdW-DF2's value with shared crowding where it differs. Each cycle has its own list of steps, whose choice can change a carbon-bearing precursor's growth hundreds of times, and decide whether there is any. A full layer can jam, since a step's products need their whole size in it, which can give a false lack of growth. Growth can be very sensitive to those sizes: making one residue 7% smaller cut one cycle's a hundredfold, and giving fragments that differ only in H their own sizes, in place of one, moved some onsets by over 200 K, in several functionals alike. Growth counts as the film's where it's near its composition, the precursor doesn't go on depositing with its residues, and no one foreign solid stays favoured, with over one atom a nm² of its foreign elements on the face, through all the doses (in unlimited growth, the precursor's) of the last cycle, or of most of the last ones where they swing. One usually is after some dose, so a real film may be impure. Growth doesn't count as self-limited where a longer dose of the precursor, or of a co-reactant with Al or Zn, was found to raise the deposit steeply, to several layers. All four functionals put every checked deposition from a halide, a carbonyl or RuO4 too far uphill, by about half of its enthalpy's mean size, so a lack of growth, or etching, may be false even where they agree. This model missed our pass mark against published processes (70% of each outcome right, and temperatures within 50 K, better than guessing their median and 75% in order). So did an earlier version, whose cases guided its changes. It ran at its own doses, on flat faces, and is fitted to no case, but wasn't built blind to any. Growth counted, self-limited or not, at any temperature that the paper tried, unless one foreign solid stayed favoured. The figures are rev-vdW-DF2's. Its new cases are too few for a pass. Of 6 processes that grew the metal, it grew it in 3, but all of those are just old cases with one more dose. In 6 that grew an oxide or a nitride, it grew no metal, but nothing else either. For 7 precursors, its temperatures of decomposition were a mean 219 K from the published ones (42% of the absolute temperature; +162 K with its sign), or 120 K (23%; +40 K) if their carbon can become graphite, against 85 K for guessing their median. Many of the published ones are only upper bounds, and one is disputed. On the old cases, which are no test of the changes, it grew the metal in 19 of the 24 that did (RPBE in 4, and rev-vdW-DF2 in 2 if every adsorbate crowds every other), and wrongly in 3 of the 11 that didn't. It was off by 78 K (16%; +58 K) in 18 lowest reported temperatures of growth, against 47 K for guessing, and by 267 K (50%; +255 K) in 8 of decomposition, or 126 K (24%; +37 K) with graphite, against 86 K. Temperatures outside 50 to 650 °C count as those ends, and without graphite 9 of the 15 precursors didn't decompose below 650 °C. Most of the processes that grew the metal burn the ligands of Ru, Rh or Ir, and none confirms the model's growth from a chloride, or of a silicide or an aluminide. The model also missed our pass mark on published processes for Co, Cu, Ni, Pt, W and four nitrides, with no silicide or aluminide among them. They were listed beforehand, but the model was then changed after runs on closely related cycles, and a few weren't calculated. In rev-vdW-DF2 it grew the metal in 13 of 15 that did (7 if every adsorbate crowds every other, and 4 in RPBE), though two of those were only a Cu precursor's own decomposition. The count stayed at 13 until more of nitrogen's steps were added, which made it 14, but that came after these results had been seen, so the gain is no test. It grew the metal in just 2 of 12 more that had been set aside as poorer tests. It grew a conducting nitride in 2 of 10 that did, and only from 450 °C. Of 28 that gave an oxide, another nitride or nothing, it wrongly grew the conductor in 11 (4 with that crowding), and nothing in 14. With O₂ or O₃ as the only co-reactant, all 12 processes of Co, Cu, Ni and W really gave oxides, but it gave the metal in 7. It was off by a mean 122 K (23% of the absolute temperature; +89 K with its sign) in 11 lowest reported temperatures of growth, most of all on the nitrides, against 79 K for guessing their median. In 11 temperatures of decomposition, many only bounds and none on Cu or Ni, it was off by 264 K (51%; +264 K), or 135 K (26%; +84 K) with graphite, against 66 K. Those figures count as 650 °C the 2 that didn't grow below that, and the 7 that didn't decompose (1 with graphite)."], "members": [{"member": "Ru(C6H6)(chd)", "note": "None up to 923 K in rev-vdW-DF2, r²SCAN+rVV10, optB88-vdW and RPBE. Any metal from the precursor by itself grows at this compound face's rates, though it would soon cover the face, so such growth may be false. The precursor's carbon has no sink in the model's main runs, so any that stays shuts the face, and limits the growth by assumption. A lack of deposition by the precursor alone, or a window's upper end, is therefore no sign that it's stable. In the other limit, if its carbon can also become graphite with no barrier, which may be too easy, the precursor alone first goes on depositing at 425 °C in rev-vdW-DF2. Only bare C atoms and chains become graphite, so any other fragments can jam the face, and delay that by over 100 K."}, {"member": "Ru(CO)5", "note": "None up to 923 K in rev-vdW-DF2, r²SCAN+rVV10, optB88-vdW and RPBE. With shared crowding, 348 K. Any metal from the precursor by itself grows at this compound face's rates, though it would soon cover the face, so such growth may be false. The precursor's carbon has no sink in the model's main runs, so any that stays shuts the face, and limits the growth by assumption. A lack of deposition by the precursor alone, or a window's upper end, is therefore no sign that it's stable. In the other limit, if its carbon can also become graphite with no barrier, which may be too easy, the precursor alone first goes on depositing at 100 °C in rev-vdW-DF2. Only bare C atoms and chains become graphite, so any other fragments can jam the face, and delay that by over 100 K."}, {"member": "Ru(EtCp)2", "note": "None up to 923 K in rev-vdW-DF2, r²SCAN+rVV10, optB88-vdW and RPBE. Any metal from the precursor by itself grows at this compound face's rates, though it would soon cover the face, so such growth may be false. The precursor's carbon has no sink in the model's main runs, so any that stays shuts the face, and limits the growth by assumption. A lack of deposition by the precursor alone, or a window's upper end, is therefore no sign that it's stable. In the other limit, if its carbon can also become graphite with no barrier, which may be too easy, the precursor alone first goes on depositing at 400 °C in rev-vdW-DF2. Only bare C atoms and chains become graphite, so any other fragments can jam the face, and delay that by over 100 K."}, {"member": "Ru(Me-amd)2(CO)2", "note": "None up to 923 K in rev-vdW-DF2, r²SCAN+rVV10, optB88-vdW and RPBE. Any metal from the precursor by itself grows at this compound face's rates, though it would soon cover the face, so such growth may be false. The precursor's carbon has no sink in the model's main runs, so any that stays shuts the face, and limits the growth by assumption. A lack of deposition by the precursor alone, or a window's upper end, is therefore no sign that it's stable. In the other limit, if its carbon can also become graphite with no barrier, which may be too easy, the precursor alone first goes on depositing at 425 °C in rev-vdW-DF2. Only bare C atoms and chains become graphite, so any other fragments can jam the face, and delay that by over 100 K. Near or below the simulated amounts of N*, DFT's layers rebuild the face or react, so their saturation is unsure, and a real face may go on reacting."}, {"member": "Ru(acac)2(CO)2", "note": "None up to 923 K in rev-vdW-DF2, r²SCAN+rVV10, optB88-vdW and RPBE. The precursor's carbon has no sink in the model's main runs, so any that stays shuts the face, and limits the growth by assumption. A lack of deposition by the precursor alone, or a window's upper end, is therefore no sign that it's stable. In the other limit, if its carbon can also become graphite with no barrier, which may be too easy, the precursor alone still stops up to 650 °C in rev-vdW-DF2. Other residues, or fragments that don't reach bare C, can still shut the face, so that is no sign of stability either. Near or below the simulated amounts of O*, DFT's layers rebuild the face or react, so their saturation is unsure, and a real face may go on reacting."}, {"member": "Ru(acac)3", "note": "None up to 923 K in rev-vdW-DF2, r²SCAN+rVV10, optB88-vdW and RPBE. The precursor's carbon has no sink in the model's main runs, so any that stays shuts the face, and limits the growth by assumption. A lack of deposition by the precursor alone, or a window's upper end, is therefore no sign that it's stable. In the other limit, if its carbon can also become graphite with no barrier, which may be too easy, the precursor alone still stops up to 650 °C in rev-vdW-DF2. Other residues, or fragments that don't reach bare C, can still shut the face, so that is no sign of stability either. Near or below the simulated amounts of O*, DFT's layers rebuild the face or react, so their saturation is unsure, and a real face may go on reacting."}, {"member": "Ru(chd)(CO)3", "note": "None up to 923 K in rev-vdW-DF2, r²SCAN+rVV10, optB88-vdW and RPBE. Any metal from the precursor by itself grows at this compound face's rates, though it would soon cover the face, so such growth may be false. The precursor's carbon has no sink in the model's main runs, so any that stays shuts the face, and limits the growth by assumption. A lack of deposition by the precursor alone, or a window's upper end, is therefore no sign that it's stable. In the other limit, if its carbon can also become graphite with no barrier, which may be too easy, the precursor alone first goes on depositing at 400 °C in rev-vdW-DF2. Only bare C atoms and chains become graphite, so any other fragments can jam the face, and delay that by over 100 K."}, {"member": "Ru(dmbd)(CO)3", "note": "None up to 923 K in rev-vdW-DF2, r²SCAN+rVV10, optB88-vdW and RPBE. Any metal from the precursor by itself grows at this compound face's rates, though it would soon cover the face, so such growth may be false. The precursor's carbon has no sink in the model's main runs, so any that stays shuts the face, and limits the growth by assumption. A lack of deposition by the precursor alone, or a window's upper end, is therefore no sign that it's stable. In the other limit, if its carbon can also become graphite with no barrier, which may be too easy, the precursor alone first goes on depositing at 375 °C in rev-vdW-DF2. Only bare C atoms and chains become graphite, so any other fragments can jam the face, and delay that by over 100 K."}, {"member": "Ru(tmm)(CO)3", "note": "None up to 923 K in rev-vdW-DF2, r²SCAN+rVV10, optB88-vdW and RPBE. The precursor's carbon has no sink in the model's main runs, so any that stays shuts the face, and limits the growth by assumption. A lack of deposition by the precursor alone, or a window's upper end, is therefore no sign that it's stable. Only bare C atoms and chains become graphite, so any other fragments can jam the face, and delay that by over 100 K."}, {"member": "Ru3(CO)12", "note": "None up to 923 K in rev-vdW-DF2, r²SCAN+rVV10 and optB88-vdW. At 100 to 125 °C in RPBE the deposit's ratio of Si to Ru is over an eighth off 1, so some or all of it is another silicide or the metal, though it counts as RuSi. Any metal from the precursor by itself grows at this compound face's rates, though it would soon cover the face, so such growth may be false. The precursor's carbon has no sink in the model's main runs, so any that stays shuts the face, and limits the growth by assumption. A lack of deposition by the precursor alone, or a window's upper end, is therefore no sign that it's stable. In the other limit, if its carbon can also become graphite with no barrier, which may be too easy, the precursor alone first goes on depositing at 100 °C in rev-vdW-DF2. Only bare C atoms and chains become graphite, so any other fragments can jam the face, and delay that by over 100 K.", "RPBE": 373.0}, {"member": "RuCl4", "note": "None up to 923 K in rev-vdW-DF2, optB88-vdW and RPBE. At 125 °C in r²SCAN+rVV10 the deposit's ratio of Si to Ru is over an eighth off 1, so some or all of it is another silicide or the metal, though it counts as RuSi. Any metal from the precursor by itself grows at this compound face's rates, though it would soon cover the face, so such growth may be false. RuCl3 (which is assumed to be as volatile as RuI3) leaves as fast as its vapour pressure in the model allows at 400 to 600 °C in rev-vdW-DF2; 375 to 600 °C in r²SCAN+rVV10; 425 to 625 °C in optB88-vdW. That rate is an upper bound, and the pressure can be several powers of ten off, so any etching, onset or end of growth there is unsure. Each functional takes free RuCl4 at its own lowest spin, with 0 unpaired electrons in rev-vdW-DF2, but 4 in r²SCAN+rVV10. On the face they all began from rev-vdW-DF2's spin, so one that favours another may bind it too weakly, by up to several tenths of an eV. At 50 °C in rev-vdW-DF2; 100 °C in r²SCAN+rVV10 the cycles don't settle, but swing, and their mean is given. Such swings need the model's uniform layer, and may not be real. Whether the film grows up to 400 °C in rev-vdW-DF2 is reversed if a metal atom can join or leave the film with one halogen, as at a kink. In rev-vdW-DF2 at 250 to 400 °C a dose converts or removes nearly all of the main solid in the one layer within reach, so with a deeper reach it might go on.", "r²SCAN+rVV10": 398.0}, {"member": "RuCp2", "note": "None up to 923 K in rev-vdW-DF2, r²SCAN+rVV10, optB88-vdW and RPBE. Any metal from the precursor by itself grows at this compound face's rates, though it would soon cover the face, so such growth may be false. The precursor's carbon has no sink in the model's main runs, so any that stays shuts the face, and limits the growth by assumption. A lack of deposition by the precursor alone, or a window's upper end, is therefore no sign that it's stable. In the other limit, if its carbon can also become graphite with no barrier, which may be too easy, the precursor alone first goes on depositing at 350 °C in rev-vdW-DF2. Only bare C atoms and chains become graphite, so any other fragments can jam the face, and delay that by over 100 K."}, {"member": "RuF5", "note": "None up to 923 K in r²SCAN+rVV10, optB88-vdW and RPBE. With shared crowding, none. At 100 °C in rev-vdW-DF2 the deposit's ratio of Si to Ru is over an eighth off 1, so some or all of it is another silicide or the metal, though it counts as RuSi. RuF4 (which is assumed to be as volatile as RhF4) leaves as fast as its vapour pressure in the model allows at 100 °C in rev-vdW-DF2; 175 °C in r²SCAN+rVV10; 150 to 200 °C in optB88-vdW. That rate is an upper bound, and the pressure can be several powers of ten off, so any etching, onset or end of growth there is unsure. In rev-vdW-DF2 at 125 to 400 °C a dose converts or removes nearly all of the main solid in the one layer within reach, so with a deeper reach it might go on. Near or below the simulated amounts of F*, DFT's layers rebuild the face or react, so their saturation is unsure, and a real face may go on reacting.", "rev-vdW-DF2": 373.0}, {"member": "RuH2(PF3)4", "note": "None up to 923 K in rev-vdW-DF2, r²SCAN+rVV10, optB88-vdW and RPBE. Any metal from the precursor by itself grows at this compound face's rates, though it would soon cover the face, so such growth may be false. Growth counts as self-limited at 575 °C in rev-vdW-DF2, though it's unlimited at a lower temperature. Only thresholds tell the two apart, so it may still rise in step with the dose."}, {"member": "[RuCl2(CO)3]2", "note": "None up to 923 K in rev-vdW-DF2, r²SCAN+rVV10, optB88-vdW and RPBE. Any metal from the precursor by itself grows at this compound face's rates, though it would soon cover the face, so such growth may be false. The precursor's carbon has no sink in the model's main runs, so any that stays shuts the face, and limits the growth by assumption. A lack of deposition by the precursor alone, or a window's upper end, is therefore no sign that it's stable. In the other limit, if its carbon can also become graphite with no barrier, which may be too easy, the precursor alone first goes on depositing at 300 °C in rev-vdW-DF2. Only bare C atoms and chains become graphite, so any other fragments can jam the face, and delay that by over 100 K. RuCl3 (which is assumed to be as volatile as RuI3) leaves as fast as its vapour pressure in the model allows at 400 to 525 °C in rev-vdW-DF2; 350 to 550 °C in r²SCAN+rVV10; 425 to 550 °C in optB88-vdW. That rate is an upper bound, and the pressure can be several powers of ten off, so any etching, onset or end of growth there is unsure. At 125 °C in r²SCAN+rVV10; 50 °C in RPBE the cycles don't settle, but swing, and their mean is given. Such swings need the model's uniform layer, and may not be real. In rev-vdW-DF2 at 175 to 400 °C a dose converts or removes nearly all of the main solid in the one layer within reach, so with a deeper reach it might go on."}]}, {"quantity": "the lowest temperature at which the precursor by itself goes on depositing its metal, or a carbide, nitride, oxide or phosphide of it, in K", "methods_and_checks": ["Our own mean-field simulations of thermal ALD on one face of the film, every 25 °C from 50 to 650 °C, with rate constants from plane-wave DFT: rev-vdW-DF2's structures and vibrations, and each functional's single points. Doses are 10 Pa of the precursor for 2 s and 100 Pa of each co-reactant for 10 s. optB88-vdW is close kin to rev-vdW-DF2, and RPBE has no dispersion, which can give a molecule a false barrier to landing. The model has only the film's own surface and buries free carbon only where a quantity says so, so it can miss the decomposition that ends a real window. It assumes that by-products never return, so that an uphill cycle can run, that a dose of Si or B limits itself, and that just one layer of a compound film can react in a cycle, and mixes freely. It also assumes that H and a co-reactant's own species don't crowd the precursor's, though in DFT's layers they do. Many windows rest on that, so a note gives rev-vdW-DF2's value with shared crowding where it differs. Each cycle has its own list of steps, whose choice can change a carbon-bearing precursor's growth hundreds of times, and decide whether there is any. A full layer can jam, since a step's products need their whole size in it, which can give a false lack of growth. Growth can be very sensitive to those sizes: making one residue 7% smaller cut one cycle's a hundredfold, and giving fragments that differ only in H their own sizes, in place of one, moved some onsets by over 200 K, in several functionals alike. Growth counts as the film's where it's near its composition, the precursor doesn't go on depositing with its residues, and no one foreign solid stays favoured, with over one atom a nm² of its foreign elements on the face, through all the doses (in unlimited growth, the precursor's) of the last cycle, or of most of the last ones where they swing. One usually is after some dose, so a real film may be impure. Growth doesn't count as self-limited where a longer dose of the precursor, or of a co-reactant with Al or Zn, was found to raise the deposit steeply, to several layers. All four functionals put every checked deposition from a halide, a carbonyl or RuO4 too far uphill, by about half of its enthalpy's mean size, so a lack of growth, or etching, may be false even where they agree. This model missed our pass mark against published processes (70% of each outcome right, and temperatures within 50 K, better than guessing their median and 75% in order). So did an earlier version, whose cases guided its changes. It ran at its own doses, on flat faces, and is fitted to no case, but wasn't built blind to any. Growth counted, self-limited or not, at any temperature that the paper tried, unless one foreign solid stayed favoured. The figures are rev-vdW-DF2's. Its new cases are too few for a pass. Of 6 processes that grew the metal, it grew it in 3, but all of those are just old cases with one more dose. In 6 that grew an oxide or a nitride, it grew no metal, but nothing else either. For 7 precursors, its temperatures of decomposition were a mean 219 K from the published ones (42% of the absolute temperature; +162 K with its sign), or 120 K (23%; +40 K) if their carbon can become graphite, against 85 K for guessing their median. Many of the published ones are only upper bounds, and one is disputed. On the old cases, which are no test of the changes, it grew the metal in 19 of the 24 that did (RPBE in 4, and rev-vdW-DF2 in 2 if every adsorbate crowds every other), and wrongly in 3 of the 11 that didn't. It was off by 78 K (16%; +58 K) in 18 lowest reported temperatures of growth, against 47 K for guessing, and by 267 K (50%; +255 K) in 8 of decomposition, or 126 K (24%; +37 K) with graphite, against 86 K. Temperatures outside 50 to 650 °C count as those ends, and without graphite 9 of the 15 precursors didn't decompose below 650 °C. Most of the processes that grew the metal burn the ligands of Ru, Rh or Ir, and none confirms the model's growth from a chloride, or of a silicide or an aluminide. The model also missed our pass mark on published processes for Co, Cu, Ni, Pt, W and four nitrides, with no silicide or aluminide among them. They were listed beforehand, but the model was then changed after runs on closely related cycles, and a few weren't calculated. In rev-vdW-DF2 it grew the metal in 13 of 15 that did (7 if every adsorbate crowds every other, and 4 in RPBE), though two of those were only a Cu precursor's own decomposition. The count stayed at 13 until more of nitrogen's steps were added, which made it 14, but that came after these results had been seen, so the gain is no test. It grew the metal in just 2 of 12 more that had been set aside as poorer tests. It grew a conducting nitride in 2 of 10 that did, and only from 450 °C. Of 28 that gave an oxide, another nitride or nothing, it wrongly grew the conductor in 11 (4 with that crowding), and nothing in 14. With O₂ or O₃ as the only co-reactant, all 12 processes of Co, Cu, Ni and W really gave oxides, but it gave the metal in 7. It was off by a mean 122 K (23% of the absolute temperature; +89 K with its sign) in 11 lowest reported temperatures of growth, most of all on the nitrides, against 79 K for guessing their median. In 11 temperatures of decomposition, many only bounds and none on Cu or Ni, it was off by 264 K (51%; +264 K), or 135 K (26%; +84 K) with graphite, against 66 K. Those figures count as 650 °C the 2 that didn't grow below that, and the 7 that didn't decompose (1 with graphite)."], "members": [{"member": "Ru(C6H6)(chd)", "note": "No temperature can be given in rev-vdW-DF2, optB88-vdW and RPBE. Any metal from the precursor by itself grows at this compound face's rates, though it would soon cover the face, so such growth may be false. The precursor's carbon has no sink in the model's main runs, so any that stays shuts the face, and limits the growth by assumption. A lack of deposition by the precursor alone, or a window's upper end, is therefore no sign that it's stable. In the other limit, if its carbon can also become graphite with no barrier, which may be too easy, the precursor alone first goes on depositing at 425 °C in rev-vdW-DF2. Only bare C atoms and chains become graphite, so any other fragments can jam the face, and delay that by over 100 K."}, {"member": "Ru(CO)5", "note": "Any metal from the precursor by itself grows at this compound face's rates, though it would soon cover the face, so such growth may be false. The precursor's carbon has no sink in the model's main runs, so any that stays shuts the face, and limits the growth by assumption. A lack of deposition by the precursor alone, or a window's upper end, is therefore no sign that it's stable. In the other limit, if its carbon can also become graphite with no barrier, which may be too easy, the precursor alone first goes on depositing at 100 °C in rev-vdW-DF2. Only bare C atoms and chains become graphite, so any other fragments can jam the face, and delay that by over 100 K.", "rev-vdW-DF2": 373.0, "r²SCAN+rVV10": 398.0, "optB88-vdW": 373.0, "RPBE": 348.0}, {"member": "Ru(EtCp)2", "note": "No temperature can be given in rev-vdW-DF2, r²SCAN+rVV10 and RPBE. Any metal from the precursor by itself grows at this compound face's rates, though it would soon cover the face, so such growth may be false. The precursor's carbon has no sink in the model's main runs, so any that stays shuts the face, and limits the growth by assumption. A lack of deposition by the precursor alone, or a window's upper end, is therefore no sign that it's stable. In the other limit, if its carbon can also become graphite with no barrier, which may be too easy, the precursor alone first goes on depositing at 400 °C in rev-vdW-DF2. Only bare C atoms and chains become graphite, so any other fragments can jam the face, and delay that by over 100 K.", "optB88-vdW": 898.0}, {"member": "Ru(Me-amd)2(CO)2", "note": "No temperature can be given in RPBE. Any metal from the precursor by itself grows at this compound face's rates, though it would soon cover the face, so such growth may be false. The precursor's carbon has no sink in the model's main runs, so any that stays shuts the face, and limits the growth by assumption. A lack of deposition by the precursor alone, or a window's upper end, is therefore no sign that it's stable. In the other limit, if its carbon can also become graphite with no barrier, which may be too easy, the precursor alone first goes on depositing at 425 °C in rev-vdW-DF2. Only bare C atoms and chains become graphite, so any other fragments can jam the face, and delay that by over 100 K. Near or below the simulated amounts of N*, DFT's layers rebuild the face or react, so their saturation is unsure, and a real face may go on reacting.", "rev-vdW-DF2": 673.0, "r²SCAN+rVV10": 723.0}, {"member": "Ru(acac)2(CO)2", "note": "No temperature can be given in rev-vdW-DF2, r²SCAN+rVV10, optB88-vdW and RPBE. The precursor's carbon has no sink in the model's main runs, so any that stays shuts the face, and limits the growth by assumption. A lack of deposition by the precursor alone, or a window's upper end, is therefore no sign that it's stable. In the other limit, if its carbon can also become graphite with no barrier, which may be too easy, the precursor alone still stops up to 650 °C in rev-vdW-DF2. Other residues, or fragments that don't reach bare C, can still shut the face, so that is no sign of stability either. Near or below the simulated amounts of O*, DFT's layers rebuild the face or react, so their saturation is unsure, and a real face may go on reacting."}, {"member": "Ru(acac)3", "note": "No temperature can be given in rev-vdW-DF2, r²SCAN+rVV10, optB88-vdW and RPBE. The precursor's carbon has no sink in the model's main runs, so any that stays shuts the face, and limits the growth by assumption. A lack of deposition by the precursor alone, or a window's upper end, is therefore no sign that it's stable. In the other limit, if its carbon can also become graphite with no barrier, which may be too easy, the precursor alone still stops up to 650 °C in rev-vdW-DF2. Other residues, or fragments that don't reach bare C, can still shut the face, so that is no sign of stability either. Near or below the simulated amounts of O*, DFT's layers rebuild the face or react, so their saturation is unsure, and a real face may go on reacting."}, {"member": "Ru(chd)(CO)3", "note": "No temperature can be given in RPBE. Any metal from the precursor by itself grows at this compound face's rates, though it would soon cover the face, so such growth may be false. The precursor's carbon has no sink in the model's main runs, so any that stays shuts the face, and limits the growth by assumption. A lack of deposition by the precursor alone, or a window's upper end, is therefore no sign that it's stable. In the other limit, if its carbon can also become graphite with no barrier, which may be too easy, the precursor alone first goes on depositing at 400 °C in rev-vdW-DF2. Only bare C atoms and chains become graphite, so any other fragments can jam the face, and delay that by over 100 K.", "rev-vdW-DF2": 673.0, "optB88-vdW": 623.0}, {"member": "Ru(dmbd)(CO)3", "note": "No temperature can be given in optB88-vdW and RPBE. With shared crowding, 648 K. Any metal from the precursor by itself grows at this compound face's rates, though it would soon cover the face, so such growth may be false. The precursor's carbon has no sink in the model's main runs, so any that stays shuts the face, and limits the growth by assumption. A lack of deposition by the precursor alone, or a window's upper end, is therefore no sign that it's stable. In the other limit, if its carbon can also become graphite with no barrier, which may be too easy, the precursor alone first goes on depositing at 375 °C in rev-vdW-DF2. Only bare C atoms and chains become graphite, so any other fragments can jam the face, and delay that by over 100 K.", "rev-vdW-DF2": 723.0}, {"member": "Ru(tmm)(CO)3", "note": "No temperature can be given in rev-vdW-DF2, r²SCAN+rVV10, optB88-vdW and RPBE. The precursor's carbon has no sink in the model's main runs, so any that stays shuts the face, and limits the growth by assumption. A lack of deposition by the precursor alone, or a window's upper end, is therefore no sign that it's stable. Only bare C atoms and chains become graphite, so any other fragments can jam the face, and delay that by over 100 K."}, {"member": "Ru3(CO)12", "note": "Any metal from the precursor by itself grows at this compound face's rates, though it would soon cover the face, so such growth may be false. The precursor's carbon has no sink in the model's main runs, so any that stays shuts the face, and limits the growth by assumption. A lack of deposition by the precursor alone, or a window's upper end, is therefore no sign that it's stable. In the other limit, if its carbon can also become graphite with no barrier, which may be too easy, the precursor alone first goes on depositing at 100 °C in rev-vdW-DF2. Only bare C atoms and chains become graphite, so any other fragments can jam the face, and delay that by over 100 K.", "rev-vdW-DF2": 373.0, "r²SCAN+rVV10": 398.0, "optB88-vdW": 373.0, "RPBE": 348.0}, {"member": "RuCl4", "note": "Any metal from the precursor by itself grows at this compound face's rates, though it would soon cover the face, so such growth may be false. RuCl3 (which is assumed to be as volatile as RuI3) leaves as fast as its vapour pressure in the model allows at 400 to 600 °C in rev-vdW-DF2; 375 to 600 °C in r²SCAN+rVV10; 425 to 625 °C in optB88-vdW. That rate is an upper bound, and the pressure can be several powers of ten off, so any etching, onset or end of growth there is unsure. Each functional takes free RuCl4 at its own lowest spin, with 0 unpaired electrons in rev-vdW-DF2, but 4 in r²SCAN+rVV10. On the face they all began from rev-vdW-DF2's spin, so one that favours another may bind it too weakly, by up to several tenths of an eV.", "rev-vdW-DF2": 548.0, "r²SCAN+rVV10": 573.0, "optB88-vdW": 548.0, "RPBE": 673.0}, {"member": "RuCp2", "note": "No temperature can be given in rev-vdW-DF2, optB88-vdW and RPBE. With shared crowding, 723 K. Any metal from the precursor by itself grows at this compound face's rates, though it would soon cover the face, so such growth may be false. The precursor's carbon has no sink in the model's main runs, so any that stays shuts the face, and limits the growth by assumption. A lack of deposition by the precursor alone, or a window's upper end, is therefore no sign that it's stable. In the other limit, if its carbon can also become graphite with no barrier, which may be too easy, the precursor alone first goes on depositing at 350 °C in rev-vdW-DF2. Only bare C atoms and chains become graphite, so any other fragments can jam the face, and delay that by over 100 K.", "r²SCAN+rVV10": 748.0}, {"member": "RuF5", "note": "None up to 923 K in rev-vdW-DF2, r²SCAN+rVV10, optB88-vdW and RPBE. Near or below the simulated amounts of F*, DFT's layers rebuild the face or react, so their saturation is unsure, and a real face may go on reacting."}, {"member": "RuH2(PF3)4", "note": "None up to 923 K in RPBE. Any metal from the precursor by itself grows at this compound face's rates, though it would soon cover the face, so such growth may be false."}, {"member": "[RuCl2(CO)3]2", "note": "Any metal from the precursor by itself grows at this compound face's rates, though it would soon cover the face, so such growth may be false. The precursor's carbon has no sink in the model's main runs, so any that stays shuts the face, and limits the growth by assumption. A lack of deposition by the precursor alone, or a window's upper end, is therefore no sign that it's stable. In the other limit, if its carbon can also become graphite with no barrier, which may be too easy, the precursor alone first goes on depositing at 300 °C in rev-vdW-DF2. Only bare C atoms and chains become graphite, so any other fragments can jam the face, and delay that by over 100 K. RuCl3 (which is assumed to be as volatile as RuI3) leaves as fast as its vapour pressure in the model allows at 400 to 525 °C in rev-vdW-DF2; 350 to 550 °C in r²SCAN+rVV10; 425 to 550 °C in optB88-vdW. That rate is an upper bound, and the pressure can be several powers of ten off, so any etching, onset or end of growth there is unsure.", "rev-vdW-DF2": 573.0, "r²SCAN+rVV10": 573.0, "optB88-vdW": 573.0, "RPBE": 523.0}]}, {"quantity": "the lowest temperature at which one dose of the precursor by itself leaves a C atom a nm² in broken ligands, in K", "methods_and_checks": ["Our own mean-field simulations of thermal ALD on one face of the film, every 25 °C from 50 to 650 °C, with rate constants from plane-wave DFT: rev-vdW-DF2's structures and vibrations, and each functional's single points. Doses are 10 Pa of the precursor for 2 s and 100 Pa of each co-reactant for 10 s. optB88-vdW is close kin to rev-vdW-DF2, and RPBE has no dispersion, which can give a molecule a false barrier to landing. The model has only the film's own surface and buries free carbon only where a quantity says so, so it can miss the decomposition that ends a real window. It assumes that by-products never return, so that an uphill cycle can run, that a dose of Si or B limits itself, and that just one layer of a compound film can react in a cycle, and mixes freely. It also assumes that H and a co-reactant's own species don't crowd the precursor's, though in DFT's layers they do. Many windows rest on that, so a note gives rev-vdW-DF2's value with shared crowding where it differs. Each cycle has its own list of steps, whose choice can change a carbon-bearing precursor's growth hundreds of times, and decide whether there is any. A full layer can jam, since a step's products need their whole size in it, which can give a false lack of growth. Growth can be very sensitive to those sizes: making one residue 7% smaller cut one cycle's a hundredfold, and giving fragments that differ only in H their own sizes, in place of one, moved some onsets by over 200 K, in several functionals alike. Growth counts as the film's where it's near its composition, the precursor doesn't go on depositing with its residues, and no one foreign solid stays favoured, with over one atom a nm² of its foreign elements on the face, through all the doses (in unlimited growth, the precursor's) of the last cycle, or of most of the last ones where they swing. One usually is after some dose, so a real film may be impure. Growth doesn't count as self-limited where a longer dose of the precursor, or of a co-reactant with Al or Zn, was found to raise the deposit steeply, to several layers. All four functionals put every checked deposition from a halide, a carbonyl or RuO4 too far uphill, by about half of its enthalpy's mean size, so a lack of growth, or etching, may be false even where they agree. This model missed our pass mark against published processes (70% of each outcome right, and temperatures within 50 K, better than guessing their median and 75% in order). So did an earlier version, whose cases guided its changes. It ran at its own doses, on flat faces, and is fitted to no case, but wasn't built blind to any. Growth counted, self-limited or not, at any temperature that the paper tried, unless one foreign solid stayed favoured. The figures are rev-vdW-DF2's. Its new cases are too few for a pass. Of 6 processes that grew the metal, it grew it in 3, but all of those are just old cases with one more dose. In 6 that grew an oxide or a nitride, it grew no metal, but nothing else either. For 7 precursors, its temperatures of decomposition were a mean 219 K from the published ones (42% of the absolute temperature; +162 K with its sign), or 120 K (23%; +40 K) if their carbon can become graphite, against 85 K for guessing their median. Many of the published ones are only upper bounds, and one is disputed. On the old cases, which are no test of the changes, it grew the metal in 19 of the 24 that did (RPBE in 4, and rev-vdW-DF2 in 2 if every adsorbate crowds every other), and wrongly in 3 of the 11 that didn't. It was off by 78 K (16%; +58 K) in 18 lowest reported temperatures of growth, against 47 K for guessing, and by 267 K (50%; +255 K) in 8 of decomposition, or 126 K (24%; +37 K) with graphite, against 86 K. Temperatures outside 50 to 650 °C count as those ends, and without graphite 9 of the 15 precursors didn't decompose below 650 °C. Most of the processes that grew the metal burn the ligands of Ru, Rh or Ir, and none confirms the model's growth from a chloride, or of a silicide or an aluminide. The model also missed our pass mark on published processes for Co, Cu, Ni, Pt, W and four nitrides, with no silicide or aluminide among them. They were listed beforehand, but the model was then changed after runs on closely related cycles, and a few weren't calculated. In rev-vdW-DF2 it grew the metal in 13 of 15 that did (7 if every adsorbate crowds every other, and 4 in RPBE), though two of those were only a Cu precursor's own decomposition. The count stayed at 13 until more of nitrogen's steps were added, which made it 14, but that came after these results had been seen, so the gain is no test. It grew the metal in just 2 of 12 more that had been set aside as poorer tests. It grew a conducting nitride in 2 of 10 that did, and only from 450 °C. Of 28 that gave an oxide, another nitride or nothing, it wrongly grew the conductor in 11 (4 with that crowding), and nothing in 14. With O₂ or O₃ as the only co-reactant, all 12 processes of Co, Cu, Ni and W really gave oxides, but it gave the metal in 7. It was off by a mean 122 K (23% of the absolute temperature; +89 K with its sign) in 11 lowest reported temperatures of growth, most of all on the nitrides, against 79 K for guessing their median. In 11 temperatures of decomposition, many only bounds and none on Cu or Ni, it was off by 264 K (51%; +264 K), or 135 K (26%; +84 K) with graphite, against 66 K. Those figures count as 650 °C the 2 that didn't grow below that, and the 7 that didn't decompose (1 with graphite)."], "members": [{"member": "Ru(C6H6)(chd)", "note": "None up to 923 K in RPBE. Perhaps lower in rev-vdW-DF2, r²SCAN+rVV10 and optB88-vdW. Any metal from the precursor by itself grows at this compound face's rates, though it would soon cover the face, so such growth may be false. The precursor's carbon has no sink in the model's main runs, so any that stays shuts the face, and limits the growth by assumption. A lack of deposition by the precursor alone, or a window's upper end, is therefore no sign that it's stable. In the other limit, if its carbon can also become graphite with no barrier, which may be too easy, the precursor alone first goes on depositing at 425 °C in rev-vdW-DF2. Only bare C atoms and chains become graphite, so any other fragments can jam the face, and delay that by over 100 K.", "rev-vdW-DF2": 323.0, "r²SCAN+rVV10": 323.0, "optB88-vdW": 323.0}, {"member": "Ru(CO)5", "note": "None up to 923 K in rev-vdW-DF2, r²SCAN+rVV10, optB88-vdW and RPBE. Any metal from the precursor by itself grows at this compound face's rates, though it would soon cover the face, so such growth may be false. The precursor's carbon has no sink in the model's main runs, so any that stays shuts the face, and limits the growth by assumption. A lack of deposition by the precursor alone, or a window's upper end, is therefore no sign that it's stable. In the other limit, if its carbon can also become graphite with no barrier, which may be too easy, the precursor alone first goes on depositing at 100 °C in rev-vdW-DF2. Only bare C atoms and chains become graphite, so any other fragments can jam the face, and delay that by over 100 K."}, {"member": "Ru(EtCp)2", "note": "None up to 923 K in RPBE. Perhaps lower in rev-vdW-DF2, r²SCAN+rVV10 and optB88-vdW. Any metal from the precursor by itself grows at this compound face's rates, though it would soon cover the face, so such growth may be false. The precursor's carbon has no sink in the model's main runs, so any that stays shuts the face, and limits the growth by assumption. A lack of deposition by the precursor alone, or a window's upper end, is therefore no sign that it's stable. In the other limit, if its carbon can also become graphite with no barrier, which may be too easy, the precursor alone first goes on depositing at 400 °C in rev-vdW-DF2. Only bare C atoms and chains become graphite, so any other fragments can jam the face, and delay that by over 100 K.", "rev-vdW-DF2": 323.0, "r²SCAN+rVV10": 323.0, "optB88-vdW": 323.0}, {"member": "Ru(Me-amd)2(CO)2", "note": "None up to 923 K in RPBE. Perhaps lower in rev-vdW-DF2. With shared crowding, 373 K. Any metal from the precursor by itself grows at this compound face's rates, though it would soon cover the face, so such growth may be false. The precursor's carbon has no sink in the model's main runs, so any that stays shuts the face, and limits the growth by assumption. A lack of deposition by the precursor alone, or a window's upper end, is therefore no sign that it's stable. In the other limit, if its carbon can also become graphite with no barrier, which may be too easy, the precursor alone first goes on depositing at 425 °C in rev-vdW-DF2. Only bare C atoms and chains become graphite, so any other fragments can jam the face, and delay that by over 100 K. Near or below the simulated amounts of N*, DFT's layers rebuild the face or react, so their saturation is unsure, and a real face may go on reacting.", "rev-vdW-DF2": 323.0, "r²SCAN+rVV10": 348.0, "optB88-vdW": 348.0}, {"member": "Ru(acac)2(CO)2", "note": "None up to 923 K in RPBE. Perhaps lower in rev-vdW-DF2, r²SCAN+rVV10 and optB88-vdW. The precursor's carbon has no sink in the model's main runs, so any that stays shuts the face, and limits the growth by assumption. A lack of deposition by the precursor alone, or a window's upper end, is therefore no sign that it's stable. In the other limit, if its carbon can also become graphite with no barrier, which may be too easy, the precursor alone still stops up to 650 °C in rev-vdW-DF2. Other residues, or fragments that don't reach bare C, can still shut the face, so that is no sign of stability either. Near or below the simulated amounts of O*, DFT's layers rebuild the face or react, so their saturation is unsure, and a real face may go on reacting.", "rev-vdW-DF2": 323.0, "r²SCAN+rVV10": 323.0, "optB88-vdW": 323.0}, {"member": "Ru(acac)3", "note": "None up to 923 K in RPBE. Perhaps lower in rev-vdW-DF2, r²SCAN+rVV10 and optB88-vdW. The precursor's carbon has no sink in the model's main runs, so any that stays shuts the face, and limits the growth by assumption. A lack of deposition by the precursor alone, or a window's upper end, is therefore no sign that it's stable. In the other limit, if its carbon can also become graphite with no barrier, which may be too easy, the precursor alone still stops up to 650 °C in rev-vdW-DF2. Other residues, or fragments that don't reach bare C, can still shut the face, so that is no sign of stability either. Near or below the simulated amounts of O*, DFT's layers rebuild the face or react, so their saturation is unsure, and a real face may go on reacting.", "rev-vdW-DF2": 323.0, "r²SCAN+rVV10": 323.0, "optB88-vdW": 323.0}, {"member": "Ru(chd)(CO)3", "note": "None up to 923 K in RPBE. With shared crowding, 373 K. Any metal from the precursor by itself grows at this compound face's rates, though it would soon cover the face, so such growth may be false. The precursor's carbon has no sink in the model's main runs, so any that stays shuts the face, and limits the growth by assumption. A lack of deposition by the precursor alone, or a window's upper end, is therefore no sign that it's stable. In the other limit, if its carbon can also become graphite with no barrier, which may be too easy, the precursor alone first goes on depositing at 400 °C in rev-vdW-DF2. Only bare C atoms and chains become graphite, so any other fragments can jam the face, and delay that by over 100 K.", "rev-vdW-DF2": 348.0, "r²SCAN+rVV10": 373.0, "optB88-vdW": 348.0}, {"member": "Ru(dmbd)(CO)3", "note": "None up to 923 K in RPBE. Any metal from the precursor by itself grows at this compound face's rates, though it would soon cover the face, so such growth may be false. The precursor's carbon has no sink in the model's main runs, so any that stays shuts the face, and limits the growth by assumption. A lack of deposition by the precursor alone, or a window's upper end, is therefore no sign that it's stable. In the other limit, if its carbon can also become graphite with no barrier, which may be too easy, the precursor alone first goes on depositing at 375 °C in rev-vdW-DF2. Only bare C atoms and chains become graphite, so any other fragments can jam the face, and delay that by over 100 K."}, {"member": "Ru(tmm)(CO)3", "note": "None up to 923 K in RPBE. The precursor's carbon has no sink in the model's main runs, so any that stays shuts the face, and limits the growth by assumption. A lack of deposition by the precursor alone, or a window's upper end, is therefore no sign that it's stable. Only bare C atoms and chains become graphite, so any other fragments can jam the face, and delay that by over 100 K."}, {"member": "Ru3(CO)12", "note": "None up to 923 K in rev-vdW-DF2, r²SCAN+rVV10, optB88-vdW and RPBE. Any metal from the precursor by itself grows at this compound face's rates, though it would soon cover the face, so such growth may be false. The precursor's carbon has no sink in the model's main runs, so any that stays shuts the face, and limits the growth by assumption. A lack of deposition by the precursor alone, or a window's upper end, is therefore no sign that it's stable. In the other limit, if its carbon can also become graphite with no barrier, which may be too easy, the precursor alone first goes on depositing at 100 °C in rev-vdW-DF2. Only bare C atoms and chains become graphite, so any other fragments can jam the face, and delay that by over 100 K."}, {"member": "RuCp2", "note": "None up to 923 K in RPBE. Perhaps lower in rev-vdW-DF2, r²SCAN+rVV10 and optB88-vdW. Any metal from the precursor by itself grows at this compound face's rates, though it would soon cover the face, so such growth may be false. The precursor's carbon has no sink in the model's main runs, so any that stays shuts the face, and limits the growth by assumption. A lack of deposition by the precursor alone, or a window's upper end, is therefore no sign that it's stable. In the other limit, if its carbon can also become graphite with no barrier, which may be too easy, the precursor alone first goes on depositing at 350 °C in rev-vdW-DF2. Only bare C atoms and chains become graphite, so any other fragments can jam the face, and delay that by over 100 K.", "rev-vdW-DF2": 323.0, "r²SCAN+rVV10": 323.0, "optB88-vdW": 323.0}, {"member": "[RuCl2(CO)3]2", "note": "None up to 923 K in rev-vdW-DF2, r²SCAN+rVV10, optB88-vdW and RPBE. Any metal from the precursor by itself grows at this compound face's rates, though it would soon cover the face, so such growth may be false. The precursor's carbon has no sink in the model's main runs, so any that stays shuts the face, and limits the growth by assumption. A lack of deposition by the precursor alone, or a window's upper end, is therefore no sign that it's stable. In the other limit, if its carbon can also become graphite with no barrier, which may be too easy, the precursor alone first goes on depositing at 300 °C in rev-vdW-DF2. Only bare C atoms and chains become graphite, so any other fragments can jam the face, and delay that by over 100 K. RuCl3 (which is assumed to be as volatile as RuI3) leaves as fast as its vapour pressure in the model allows at 400 to 525 °C in rev-vdW-DF2; 350 to 550 °C in r²SCAN+rVV10; 425 to 550 °C in optB88-vdW. That rate is an upper bound, and the pressure can be several powers of ten off, so any etching, onset or end of growth there is unsure."}]}, {"quantity": "the lowest temperature at which the precursor by itself goes on depositing if its carbon can also become graphite with no barrier, in K", "methods_and_checks": ["Our own mean-field simulations of thermal ALD on one face of the film, every 25 °C from 50 to 650 °C, with rate constants from plane-wave DFT: rev-vdW-DF2's structures and vibrations, and each functional's single points. Doses are 10 Pa of the precursor for 2 s and 100 Pa of each co-reactant for 10 s. optB88-vdW is close kin to rev-vdW-DF2, and RPBE has no dispersion, which can give a molecule a false barrier to landing. The model has only the film's own surface and buries free carbon only where a quantity says so, so it can miss the decomposition that ends a real window. It assumes that by-products never return, so that an uphill cycle can run, that a dose of Si or B limits itself, and that just one layer of a compound film can react in a cycle, and mixes freely. It also assumes that H and a co-reactant's own species don't crowd the precursor's, though in DFT's layers they do. Many windows rest on that, so a note gives rev-vdW-DF2's value with shared crowding where it differs. Each cycle has its own list of steps, whose choice can change a carbon-bearing precursor's growth hundreds of times, and decide whether there is any. A full layer can jam, since a step's products need their whole size in it, which can give a false lack of growth. Growth can be very sensitive to those sizes: making one residue 7% smaller cut one cycle's a hundredfold, and giving fragments that differ only in H their own sizes, in place of one, moved some onsets by over 200 K, in several functionals alike. Growth counts as the film's where it's near its composition, the precursor doesn't go on depositing with its residues, and no one foreign solid stays favoured, with over one atom a nm² of its foreign elements on the face, through all the doses (in unlimited growth, the precursor's) of the last cycle, or of most of the last ones where they swing. One usually is after some dose, so a real film may be impure. Growth doesn't count as self-limited where a longer dose of the precursor, or of a co-reactant with Al or Zn, was found to raise the deposit steeply, to several layers. All four functionals put every checked deposition from a halide, a carbonyl or RuO4 too far uphill, by about half of its enthalpy's mean size, so a lack of growth, or etching, may be false even where they agree. This model missed our pass mark against published processes (70% of each outcome right, and temperatures within 50 K, better than guessing their median and 75% in order). So did an earlier version, whose cases guided its changes. It ran at its own doses, on flat faces, and is fitted to no case, but wasn't built blind to any. Growth counted, self-limited or not, at any temperature that the paper tried, unless one foreign solid stayed favoured. The figures are rev-vdW-DF2's. Its new cases are too few for a pass. Of 6 processes that grew the metal, it grew it in 3, but all of those are just old cases with one more dose. In 6 that grew an oxide or a nitride, it grew no metal, but nothing else either. For 7 precursors, its temperatures of decomposition were a mean 219 K from the published ones (42% of the absolute temperature; +162 K with its sign), or 120 K (23%; +40 K) if their carbon can become graphite, against 85 K for guessing their median. Many of the published ones are only upper bounds, and one is disputed. On the old cases, which are no test of the changes, it grew the metal in 19 of the 24 that did (RPBE in 4, and rev-vdW-DF2 in 2 if every adsorbate crowds every other), and wrongly in 3 of the 11 that didn't. It was off by 78 K (16%; +58 K) in 18 lowest reported temperatures of growth, against 47 K for guessing, and by 267 K (50%; +255 K) in 8 of decomposition, or 126 K (24%; +37 K) with graphite, against 86 K. Temperatures outside 50 to 650 °C count as those ends, and without graphite 9 of the 15 precursors didn't decompose below 650 °C. Most of the processes that grew the metal burn the ligands of Ru, Rh or Ir, and none confirms the model's growth from a chloride, or of a silicide or an aluminide. The model also missed our pass mark on published processes for Co, Cu, Ni, Pt, W and four nitrides, with no silicide or aluminide among them. They were listed beforehand, but the model was then changed after runs on closely related cycles, and a few weren't calculated. In rev-vdW-DF2 it grew the metal in 13 of 15 that did (7 if every adsorbate crowds every other, and 4 in RPBE), though two of those were only a Cu precursor's own decomposition. The count stayed at 13 until more of nitrogen's steps were added, which made it 14, but that came after these results had been seen, so the gain is no test. It grew the metal in just 2 of 12 more that had been set aside as poorer tests. It grew a conducting nitride in 2 of 10 that did, and only from 450 °C. Of 28 that gave an oxide, another nitride or nothing, it wrongly grew the conductor in 11 (4 with that crowding), and nothing in 14. With O₂ or O₃ as the only co-reactant, all 12 processes of Co, Cu, Ni and W really gave oxides, but it gave the metal in 7. It was off by a mean 122 K (23% of the absolute temperature; +89 K with its sign) in 11 lowest reported temperatures of growth, most of all on the nitrides, against 79 K for guessing their median. In 11 temperatures of decomposition, many only bounds and none on Cu or Ni, it was off by 264 K (51%; +264 K), or 135 K (26%; +84 K) with graphite, against 66 K. Those figures count as 650 °C the 2 that didn't grow below that, and the 7 that didn't decompose (1 with graphite)."], "members": [{"member": "Ru(C6H6)(chd)", "note": "No temperature can be given in RPBE. Any metal from the precursor by itself grows at this compound face's rates, though it would soon cover the face, so such growth may be false. The precursor's carbon has no sink in the model's main runs, so any that stays shuts the face, and limits the growth by assumption. A lack of deposition by the precursor alone, or a window's upper end, is therefore no sign that it's stable. In the other limit, if its carbon can also become graphite with no barrier, which may be too easy, the precursor alone first goes on depositing at 425 °C in rev-vdW-DF2. Only bare C atoms and chains become graphite, so any other fragments can jam the face, and delay that by over 100 K.", "r²SCAN+rVV10": 723.0, "optB88-vdW": 723.0}, {"member": "Ru(CO)5", "note": "Any metal from the precursor by itself grows at this compound face's rates, though it would soon cover the face, so such growth may be false. The precursor's carbon has no sink in the model's main runs, so any that stays shuts the face, and limits the growth by assumption. A lack of deposition by the precursor alone, or a window's upper end, is therefore no sign that it's stable. In the other limit, if its carbon can also become graphite with no barrier, which may be too easy, the precursor alone first goes on depositing at 100 °C in rev-vdW-DF2. Only bare C atoms and chains become graphite, so any other fragments can jam the face, and delay that by over 100 K.", "rev-vdW-DF2": 373.0, "r²SCAN+rVV10": 398.0, "optB88-vdW": 373.0, "RPBE": 348.0}, {"member": "Ru(EtCp)2", "note": "No temperature can be given in RPBE. Any metal from the precursor by itself grows at this compound face's rates, though it would soon cover the face, so such growth may be false. The precursor's carbon has no sink in the model's main runs, so any that stays shuts the face, and limits the growth by assumption. A lack of deposition by the precursor alone, or a window's upper end, is therefore no sign that it's stable. In the other limit, if its carbon can also become graphite with no barrier, which may be too easy, the precursor alone first goes on depositing at 400 °C in rev-vdW-DF2. Only bare C atoms and chains become graphite, so any other fragments can jam the face, and delay that by over 100 K.", "rev-vdW-DF2": 673.0, "optB88-vdW": 648.0}, {"member": "Ru(Me-amd)2(CO)2", "note": "No temperature can be given in RPBE. Any metal from the precursor by itself grows at this compound face's rates, though it would soon cover the face, so such growth may be false. The precursor's carbon has no sink in the model's main runs, so any that stays shuts the face, and limits the growth by assumption. A lack of deposition by the precursor alone, or a window's upper end, is therefore no sign that it's stable. In the other limit, if its carbon can also become graphite with no barrier, which may be too easy, the precursor alone first goes on depositing at 425 °C in rev-vdW-DF2. Only bare C atoms and chains become graphite, so any other fragments can jam the face, and delay that by over 100 K. Near or below the simulated amounts of N*, DFT's layers rebuild the face or react, so their saturation is unsure, and a real face may go on reacting.", "r²SCAN+rVV10": 748.0}, {"member": "Ru(acac)2(CO)2", "note": "No temperature can be given in rev-vdW-DF2, r²SCAN+rVV10, optB88-vdW and RPBE. The precursor's carbon has no sink in the model's main runs, so any that stays shuts the face, and limits the growth by assumption. A lack of deposition by the precursor alone, or a window's upper end, is therefore no sign that it's stable. In the other limit, if its carbon can also become graphite with no barrier, which may be too easy, the precursor alone still stops up to 650 °C in rev-vdW-DF2. Other residues, or fragments that don't reach bare C, can still shut the face, so that is no sign of stability either. Near or below the simulated amounts of O*, DFT's layers rebuild the face or react, so their saturation is unsure, and a real face may go on reacting."}, {"member": "Ru(acac)3", "note": "No temperature can be given in rev-vdW-DF2, r²SCAN+rVV10, optB88-vdW and RPBE. The precursor's carbon has no sink in the model's main runs, so any that stays shuts the face, and limits the growth by assumption. A lack of deposition by the precursor alone, or a window's upper end, is therefore no sign that it's stable. In the other limit, if its carbon can also become graphite with no barrier, which may be too easy, the precursor alone still stops up to 650 °C in rev-vdW-DF2. Other residues, or fragments that don't reach bare C, can still shut the face, so that is no sign of stability either. Near or below the simulated amounts of O*, DFT's layers rebuild the face or react, so their saturation is unsure, and a real face may go on reacting."}, {"member": "Ru(chd)(CO)3", "note": "No temperature can be given in RPBE. Any metal from the precursor by itself grows at this compound face's rates, though it would soon cover the face, so such growth may be false. The precursor's carbon has no sink in the model's main runs, so any that stays shuts the face, and limits the growth by assumption. A lack of deposition by the precursor alone, or a window's upper end, is therefore no sign that it's stable. In the other limit, if its carbon can also become graphite with no barrier, which may be too easy, the precursor alone first goes on depositing at 400 °C in rev-vdW-DF2. Only bare C atoms and chains become graphite, so any other fragments can jam the face, and delay that by over 100 K.", "rev-vdW-DF2": 673.0, "optB88-vdW": 623.0}, {"member": "Ru(dmbd)(CO)3", "note": "No temperature can be given in RPBE. Any metal from the precursor by itself grows at this compound face's rates, though it would soon cover the face, so such growth may be false. The precursor's carbon has no sink in the model's main runs, so any that stays shuts the face, and limits the growth by assumption. A lack of deposition by the precursor alone, or a window's upper end, is therefore no sign that it's stable. In the other limit, if its carbon can also become graphite with no barrier, which may be too easy, the precursor alone first goes on depositing at 375 °C in rev-vdW-DF2. Only bare C atoms and chains become graphite, so any other fragments can jam the face, and delay that by over 100 K.", "rev-vdW-DF2": 648.0, "r²SCAN+rVV10": 648.0, "optB88-vdW": 648.0}, {"member": "Ru(tmm)(CO)3", "note": "No temperature can be given in RPBE. The precursor's carbon has no sink in the model's main runs, so any that stays shuts the face, and limits the growth by assumption. A lack of deposition by the precursor alone, or a window's upper end, is therefore no sign that it's stable. Only bare C atoms and chains become graphite, so any other fragments can jam the face, and delay that by over 100 K."}, {"member": "Ru3(CO)12", "note": "Any metal from the precursor by itself grows at this compound face's rates, though it would soon cover the face, so such growth may be false. The precursor's carbon has no sink in the model's main runs, so any that stays shuts the face, and limits the growth by assumption. A lack of deposition by the precursor alone, or a window's upper end, is therefore no sign that it's stable. In the other limit, if its carbon can also become graphite with no barrier, which may be too easy, the precursor alone first goes on depositing at 100 °C in rev-vdW-DF2. Only bare C atoms and chains become graphite, so any other fragments can jam the face, and delay that by over 100 K.", "rev-vdW-DF2": 373.0, "r²SCAN+rVV10": 398.0, "optB88-vdW": 373.0, "RPBE": 348.0}, {"member": "RuCp2", "note": "No temperature can be given in RPBE. Any metal from the precursor by itself grows at this compound face's rates, though it would soon cover the face, so such growth may be false. The precursor's carbon has no sink in the model's main runs, so any that stays shuts the face, and limits the growth by assumption. A lack of deposition by the precursor alone, or a window's upper end, is therefore no sign that it's stable. In the other limit, if its carbon can also become graphite with no barrier, which may be too easy, the precursor alone first goes on depositing at 350 °C in rev-vdW-DF2. Only bare C atoms and chains become graphite, so any other fragments can jam the face, and delay that by over 100 K.", "rev-vdW-DF2": 623.0, "r²SCAN+rVV10": 648.0, "optB88-vdW": 623.0}, {"member": "[RuCl2(CO)3]2", "note": "Any metal from the precursor by itself grows at this compound face's rates, though it would soon cover the face, so such growth may be false. The precursor's carbon has no sink in the model's main runs, so any that stays shuts the face, and limits the growth by assumption. A lack of deposition by the precursor alone, or a window's upper end, is therefore no sign that it's stable. In the other limit, if its carbon can also become graphite with no barrier, which may be too easy, the precursor alone first goes on depositing at 300 °C in rev-vdW-DF2. Only bare C atoms and chains become graphite, so any other fragments can jam the face, and delay that by over 100 K. RuCl3 (which is assumed to be as volatile as RuI3) leaves as fast as its vapour pressure in the model allows at 400 to 525 °C in rev-vdW-DF2; 350 to 550 °C in r²SCAN+rVV10; 425 to 550 °C in optB88-vdW. That rate is an upper bound, and the pressure can be several powers of ten off, so any etching, onset or end of growth there is unsure.", "rev-vdW-DF2": 573.0, "r²SCAN+rVV10": 573.0, "optB88-vdW": 573.0, "RPBE": 523.0}]}, {"quantity": "the width of the film's window of self-limited growth up to 400 °C, in K (25 for each temperature in it)", "methods_and_checks": ["Our own mean-field simulations of thermal ALD on one face of the film, every 25 °C from 50 to 650 °C, with rate constants from plane-wave DFT: rev-vdW-DF2's structures and vibrations, and each functional's single points. Doses are 10 Pa of the precursor for 2 s and 100 Pa of each co-reactant for 10 s. optB88-vdW is close kin to rev-vdW-DF2, and RPBE has no dispersion, which can give a molecule a false barrier to landing. The model has only the film's own surface and buries free carbon only where a quantity says so, so it can miss the decomposition that ends a real window. It assumes that by-products never return, so that an uphill cycle can run, that a dose of Si or B limits itself, and that just one layer of a compound film can react in a cycle, and mixes freely. It also assumes that H and a co-reactant's own species don't crowd the precursor's, though in DFT's layers they do. Many windows rest on that, so a note gives rev-vdW-DF2's value with shared crowding where it differs. Each cycle has its own list of steps, whose choice can change a carbon-bearing precursor's growth hundreds of times, and decide whether there is any. A full layer can jam, since a step's products need their whole size in it, which can give a false lack of growth. Growth can be very sensitive to those sizes: making one residue 7% smaller cut one cycle's a hundredfold, and giving fragments that differ only in H their own sizes, in place of one, moved some onsets by over 200 K, in several functionals alike. Growth counts as the film's where it's near its composition, the precursor doesn't go on depositing with its residues, and no one foreign solid stays favoured, with over one atom a nm² of its foreign elements on the face, through all the doses (in unlimited growth, the precursor's) of the last cycle, or of most of the last ones where they swing. One usually is after some dose, so a real film may be impure. Growth doesn't count as self-limited where a longer dose of the precursor, or of a co-reactant with Al or Zn, was found to raise the deposit steeply, to several layers. All four functionals put every checked deposition from a halide, a carbonyl or RuO4 too far uphill, by about half of its enthalpy's mean size, so a lack of growth, or etching, may be false even where they agree. This model missed our pass mark against published processes (70% of each outcome right, and temperatures within 50 K, better than guessing their median and 75% in order). So did an earlier version, whose cases guided its changes. It ran at its own doses, on flat faces, and is fitted to no case, but wasn't built blind to any. Growth counted, self-limited or not, at any temperature that the paper tried, unless one foreign solid stayed favoured. The figures are rev-vdW-DF2's. Its new cases are too few for a pass. Of 6 processes that grew the metal, it grew it in 3, but all of those are just old cases with one more dose. In 6 that grew an oxide or a nitride, it grew no metal, but nothing else either. For 7 precursors, its temperatures of decomposition were a mean 219 K from the published ones (42% of the absolute temperature; +162 K with its sign), or 120 K (23%; +40 K) if their carbon can become graphite, against 85 K for guessing their median. Many of the published ones are only upper bounds, and one is disputed. On the old cases, which are no test of the changes, it grew the metal in 19 of the 24 that did (RPBE in 4, and rev-vdW-DF2 in 2 if every adsorbate crowds every other), and wrongly in 3 of the 11 that didn't. It was off by 78 K (16%; +58 K) in 18 lowest reported temperatures of growth, against 47 K for guessing, and by 267 K (50%; +255 K) in 8 of decomposition, or 126 K (24%; +37 K) with graphite, against 86 K. Temperatures outside 50 to 650 °C count as those ends, and without graphite 9 of the 15 precursors didn't decompose below 650 °C. Most of the processes that grew the metal burn the ligands of Ru, Rh or Ir, and none confirms the model's growth from a chloride, or of a silicide or an aluminide. The model also missed our pass mark on published processes for Co, Cu, Ni, Pt, W and four nitrides, with no silicide or aluminide among them. They were listed beforehand, but the model was then changed after runs on closely related cycles, and a few weren't calculated. In rev-vdW-DF2 it grew the metal in 13 of 15 that did (7 if every adsorbate crowds every other, and 4 in RPBE), though two of those were only a Cu precursor's own decomposition. The count stayed at 13 until more of nitrogen's steps were added, which made it 14, but that came after these results had been seen, so the gain is no test. It grew the metal in just 2 of 12 more that had been set aside as poorer tests. It grew a conducting nitride in 2 of 10 that did, and only from 450 °C. Of 28 that gave an oxide, another nitride or nothing, it wrongly grew the conductor in 11 (4 with that crowding), and nothing in 14. With O₂ or O₃ as the only co-reactant, all 12 processes of Co, Cu, Ni and W really gave oxides, but it gave the metal in 7. It was off by a mean 122 K (23% of the absolute temperature; +89 K with its sign) in 11 lowest reported temperatures of growth, most of all on the nitrides, against 79 K for guessing their median. In 11 temperatures of decomposition, many only bounds and none on Cu or Ni, it was off by 264 K (51%; +264 K), or 135 K (26%; +84 K) with graphite, against 66 K. Those figures count as 650 °C the 2 that didn't grow below that, and the 7 that didn't decompose (1 with graphite)."], "members": [{"member": "Ru(C6H6)(chd)", "note": "Any metal from the precursor by itself grows at this compound face's rates, though it would soon cover the face, so such growth may be false. The precursor's carbon has no sink in the model's main runs, so any that stays shuts the face, and limits the growth by assumption. A lack of deposition by the precursor alone, or a window's upper end, is therefore no sign that it's stable. In the other limit, if its carbon can also become graphite with no barrier, which may be too easy, the precursor alone first goes on depositing at 425 °C in rev-vdW-DF2. Only bare C atoms and chains become graphite, so any other fragments can jam the face, and delay that by over 100 K.", "rev-vdW-DF2": 0.0, "r²SCAN+rVV10": 0.0, "optB88-vdW": 0.0, "RPBE": 0.0}, {"member": "Ru(CO)5", "note": "With shared crowding, 50 K. Any metal from the precursor by itself grows at this compound face's rates, though it would soon cover the face, so such growth may be false. The precursor's carbon has no sink in the model's main runs, so any that stays shuts the face, and limits the growth by assumption. A lack of deposition by the precursor alone, or a window's upper end, is therefore no sign that it's stable. In the other limit, if its carbon can also become graphite with no barrier, which may be too easy, the precursor alone first goes on depositing at 100 °C in rev-vdW-DF2. Only bare C atoms and chains become graphite, so any other fragments can jam the face, and delay that by over 100 K.", "rev-vdW-DF2": 0.0, "r²SCAN+rVV10": 0.0, "optB88-vdW": 0.0, "RPBE": 0.0}, {"member": "Ru(EtCp)2", "note": "Any metal from the precursor by itself grows at this compound face's rates, though it would soon cover the face, so such growth may be false. The precursor's carbon has no sink in the model's main runs, so any that stays shuts the face, and limits the growth by assumption. A lack of deposition by the precursor alone, or a window's upper end, is therefore no sign that it's stable. In the other limit, if its carbon can also become graphite with no barrier, which may be too easy, the precursor alone first goes on depositing at 400 °C in rev-vdW-DF2. Only bare C atoms and chains become graphite, so any other fragments can jam the face, and delay that by over 100 K.", "rev-vdW-DF2": 0.0, "r²SCAN+rVV10": 0.0, "optB88-vdW": 0.0, "RPBE": 0.0}, {"member": "Ru(Me-amd)2(CO)2", "note": "Any metal from the precursor by itself grows at this compound face's rates, though it would soon cover the face, so such growth may be false. The precursor's carbon has no sink in the model's main runs, so any that stays shuts the face, and limits the growth by assumption. A lack of deposition by the precursor alone, or a window's upper end, is therefore no sign that it's stable. In the other limit, if its carbon can also become graphite with no barrier, which may be too easy, the precursor alone first goes on depositing at 425 °C in rev-vdW-DF2. Only bare C atoms and chains become graphite, so any other fragments can jam the face, and delay that by over 100 K. Near or below the simulated amounts of N*, DFT's layers rebuild the face or react, so their saturation is unsure, and a real face may go on reacting.", "rev-vdW-DF2": 0.0, "r²SCAN+rVV10": 0.0, "optB88-vdW": 0.0, "RPBE": 0.0}, {"member": "Ru(acac)2(CO)2", "note": "The precursor's carbon has no sink in the model's main runs, so any that stays shuts the face, and limits the growth by assumption. A lack of deposition by the precursor alone, or a window's upper end, is therefore no sign that it's stable. In the other limit, if its carbon can also become graphite with no barrier, which may be too easy, the precursor alone still stops up to 650 °C in rev-vdW-DF2. Other residues, or fragments that don't reach bare C, can still shut the face, so that is no sign of stability either. Near or below the simulated amounts of O*, DFT's layers rebuild the face or react, so their saturation is unsure, and a real face may go on reacting.", "rev-vdW-DF2": 0.0, "r²SCAN+rVV10": 0.0, "optB88-vdW": 0.0, "RPBE": 0.0}, {"member": "Ru(acac)3", "note": "The precursor's carbon has no sink in the model's main runs, so any that stays shuts the face, and limits the growth by assumption. A lack of deposition by the precursor alone, or a window's upper end, is therefore no sign that it's stable. In the other limit, if its carbon can also become graphite with no barrier, which may be too easy, the precursor alone still stops up to 650 °C in rev-vdW-DF2. Other residues, or fragments that don't reach bare C, can still shut the face, so that is no sign of stability either. Near or below the simulated amounts of O*, DFT's layers rebuild the face or react, so their saturation is unsure, and a real face may go on reacting.", "rev-vdW-DF2": 0.0, "r²SCAN+rVV10": 0.0, "optB88-vdW": 0.0, "RPBE": 0.0}, {"member": "Ru(chd)(CO)3", "note": "Any metal from the precursor by itself grows at this compound face's rates, though it would soon cover the face, so such growth may be false. The precursor's carbon has no sink in the model's main runs, so any that stays shuts the face, and limits the growth by assumption. A lack of deposition by the precursor alone, or a window's upper end, is therefore no sign that it's stable. In the other limit, if its carbon can also become graphite with no barrier, which may be too easy, the precursor alone first goes on depositing at 400 °C in rev-vdW-DF2. Only bare C atoms and chains become graphite, so any other fragments can jam the face, and delay that by over 100 K.", "rev-vdW-DF2": 0.0, "r²SCAN+rVV10": 0.0, "optB88-vdW": 0.0, "RPBE": 0.0}, {"member": "Ru(dmbd)(CO)3", "note": "Any metal from the precursor by itself grows at this compound face's rates, though it would soon cover the face, so such growth may be false. The precursor's carbon has no sink in the model's main runs, so any that stays shuts the face, and limits the growth by assumption. A lack of deposition by the precursor alone, or a window's upper end, is therefore no sign that it's stable. In the other limit, if its carbon can also become graphite with no barrier, which may be too easy, the precursor alone first goes on depositing at 375 °C in rev-vdW-DF2. Only bare C atoms and chains become graphite, so any other fragments can jam the face, and delay that by over 100 K.", "rev-vdW-DF2": 0.0, "r²SCAN+rVV10": 0.0, "optB88-vdW": 0.0, "RPBE": 0.0}, {"member": "Ru(tmm)(CO)3", "note": "The precursor's carbon has no sink in the model's main runs, so any that stays shuts the face, and limits the growth by assumption. A lack of deposition by the precursor alone, or a window's upper end, is therefore no sign that it's stable. Only bare C atoms and chains become graphite, so any other fragments can jam the face, and delay that by over 100 K.", "rev-vdW-DF2": 0.0, "r²SCAN+rVV10": 0.0, "optB88-vdW": 0.0, "RPBE": 0.0}, {"member": "Ru3(CO)12", "note": "At 100 to 125 °C in RPBE the deposit's ratio of Si to Ru is over an eighth off 1, so some or all of it is another silicide or the metal, though it counts as RuSi. Any metal from the precursor by itself grows at this compound face's rates, though it would soon cover the face, so such growth may be false. The precursor's carbon has no sink in the model's main runs, so any that stays shuts the face, and limits the growth by assumption. A lack of deposition by the precursor alone, or a window's upper end, is therefore no sign that it's stable. In the other limit, if its carbon can also become graphite with no barrier, which may be too easy, the precursor alone first goes on depositing at 100 °C in rev-vdW-DF2. Only bare C atoms and chains become graphite, so any other fragments can jam the face, and delay that by over 100 K.", "rev-vdW-DF2": 0.0, "r²SCAN+rVV10": 0.0, "optB88-vdW": 0.0, "RPBE": 0.0}, {"member": "RuCl4", "note": "At 125 °C in r²SCAN+rVV10 the deposit's ratio of Si to Ru is over an eighth off 1, so some or all of it is another silicide or the metal, though it counts as RuSi. Any metal from the precursor by itself grows at this compound face's rates, though it would soon cover the face, so such growth may be false. RuCl3 (which is assumed to be as volatile as RuI3) leaves as fast as its vapour pressure in the model allows at 400 to 600 °C in rev-vdW-DF2; 375 to 600 °C in r²SCAN+rVV10; 425 to 625 °C in optB88-vdW. That rate is an upper bound, and the pressure can be several powers of ten off, so any etching, onset or end of growth there is unsure. Each functional takes free RuCl4 at its own lowest spin, with 0 unpaired electrons in rev-vdW-DF2, but 4 in r²SCAN+rVV10. On the face they all began from rev-vdW-DF2's spin, so one that favours another may bind it too weakly, by up to several tenths of an eV. At 50 °C in rev-vdW-DF2; 100 °C in r²SCAN+rVV10 the cycles don't settle, but swing, and their mean is given. Such swings need the model's uniform layer, and may not be real. Whether the film grows up to 400 °C in rev-vdW-DF2 is reversed if a metal atom can join or leave the film with one halogen, as at a kink. In rev-vdW-DF2 at 250 to 400 °C a dose converts or removes nearly all of the main solid in the one layer within reach, so with a deeper reach it might go on.", "rev-vdW-DF2": 0.0, "optB88-vdW": 0.0, "RPBE": 0.0}, {"member": "RuCp2", "note": "Any metal from the precursor by itself grows at this compound face's rates, though it would soon cover the face, so such growth may be false. The precursor's carbon has no sink in the model's main runs, so any that stays shuts the face, and limits the growth by assumption. A lack of deposition by the precursor alone, or a window's upper end, is therefore no sign that it's stable. In the other limit, if its carbon can also become graphite with no barrier, which may be too easy, the precursor alone first goes on depositing at 350 °C in rev-vdW-DF2. Only bare C atoms and chains become graphite, so any other fragments can jam the face, and delay that by over 100 K.", "rev-vdW-DF2": 0.0, "r²SCAN+rVV10": 0.0, "optB88-vdW": 0.0, "RPBE": 0.0}, {"member": "RuF5", "note": "With shared crowding, 0 K. At 100 °C in rev-vdW-DF2 the deposit's ratio of Si to Ru is over an eighth off 1, so some or all of it is another silicide or the metal, though it counts as RuSi. RuF4 (which is assumed to be as volatile as RhF4) leaves as fast as its vapour pressure in the model allows at 100 °C in rev-vdW-DF2; 175 °C in r²SCAN+rVV10; 150 to 200 °C in optB88-vdW. That rate is an upper bound, and the pressure can be several powers of ten off, so any etching, onset or end of growth there is unsure. In rev-vdW-DF2 at 125 to 400 °C a dose converts or removes nearly all of the main solid in the one layer within reach, so with a deeper reach it might go on. Near or below the simulated amounts of F*, DFT's layers rebuild the face or react, so their saturation is unsure, and a real face may go on reacting.", "r²SCAN+rVV10": 0.0, "optB88-vdW": 0.0, "RPBE": 0.0}, {"member": "RuH2(PF3)4", "note": "Any metal from the precursor by itself grows at this compound face's rates, though it would soon cover the face, so such growth may be false. Growth counts as self-limited at 575 °C in rev-vdW-DF2, though it's unlimited at a lower temperature. Only thresholds tell the two apart, so it may still rise in step with the dose.", "rev-vdW-DF2": 0.0, "r²SCAN+rVV10": 0.0, "optB88-vdW": 0.0, "RPBE": 0.0}, {"member": "[RuCl2(CO)3]2", "note": "Any metal from the precursor by itself grows at this compound face's rates, though it would soon cover the face, so such growth may be false. The precursor's carbon has no sink in the model's main runs, so any that stays shuts the face, and limits the growth by assumption. A lack of deposition by the precursor alone, or a window's upper end, is therefore no sign that it's stable. In the other limit, if its carbon can also become graphite with no barrier, which may be too easy, the precursor alone first goes on depositing at 300 °C in rev-vdW-DF2. Only bare C atoms and chains become graphite, so any other fragments can jam the face, and delay that by over 100 K. RuCl3 (which is assumed to be as volatile as RuI3) leaves as fast as its vapour pressure in the model allows at 400 to 525 °C in rev-vdW-DF2; 350 to 550 °C in r²SCAN+rVV10; 425 to 550 °C in optB88-vdW. That rate is an upper bound, and the pressure can be several powers of ten off, so any etching, onset or end of growth there is unsure. At 125 °C in r²SCAN+rVV10; 50 °C in RPBE the cycles don't settle, but swing, and their mean is given. Such swings need the model's uniform layer, and may not be real. In rev-vdW-DF2 at 175 to 400 °C a dose converts or removes nearly all of the main solid in the one layer within reach, so with a deeper reach it might go on.", "rev-vdW-DF2": 0.0, "r²SCAN+rVV10": 0.0, "optB88-vdW": 0.0, "RPBE": 0.0}]}]}